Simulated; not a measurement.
{"property": "segregation of a dopant, solute or vacancy to a planar fault", "host": "Mo", "host_structure": "bcc", "fault": "coherent twin boundary on (1 1 2)", "guest": "Sc on a site of Mo", "series": ["Guests on sites of Mo at the coherent twin boundary on (1 1 2) in bcc Mo"], "definition": "A segregation energy is that of the cell with the guest at a site, less that with it at the reference, 9.0 Å from the fault's middle. A negative one means that the fault binds the guest. The crystal is mirrored across the boundary.", "method": "r²SCAN, with plane waves and PAW, in a fixed periodic cell of 168 sites, in which the faults lie 18 Å apart and the guest 8.9 Å from its images. The learned potential PET-MAD, which knows no charge, relaxed 15 starts, with the guest or its neighbours pushed off each site. r²SCAN relaxed every atom, from each ideal site, keeping each start's symmetry, with each grain's centre held sideways, and also the joint centre of the two twin planes. The plane waves faded out smoothly about a cutoff of 450 eV, with Gaussian smearing of 0.2 eV, and energies are taken to zero width. It was relaxed on 4×4×1 k-points, and its energy is on 7×7×2. The DFT code's search for lower electronic states ran on each final structure, on the coarser mesh, and included magnetic ones. PBEsol and RPBE repeated the main sites as single points on r²SCAN's structures, at 300 and 300 eV. The structures were scaled by 0.993 for PBEsol and 1.008 for RPBE, which brings the pure host to that functional's own volume. There is no spin–orbit coupling, and no vibration or temperature. Neighbours are listed out to 3.33 Å, or to 1.22 times the nearest one's distance if that is more.", "known_errors": "These segregation energies haven't been checked against measurements. Wider or longer cells, or denser k-meshes, moved the energies of ten substitutional solutes in nonmagnetic elemental metals by 0.005 eV (5%) on average, and at most by 0.02. Larger cells weren't tried in compounds. A search with three times the starts and no symmetry changed one of 13 cases drawn at random, none of them an interstitial, by over 0.01 eV. That was Ni in TiN, by 0.06, which can leave its site in several directions. A metal's expansion is an estimate, corrected by the finer mesh's stress and a guessed stiffness, and can differ by 0.05 Å from its relaxed structure's.", "segregation_energy_on_the_site_nearest_the_fault's_middle_eV": {"r2SCAN": -0.01, "PBEsol": 0.035, "RPBE": 0.001}, "agreement": "A method is within 0.01 of zero, so the sign is unsure. They span 0.045, or 293% of their mean size.", "sites": [{"height_ang": 0.0, "segregation_energy_eV": {"r2SCAN": -0.01, "PBEsol": 0.035, "RPBE": 0.001}, "r2SCAN": {"without_the_guest": {"neighbours_ang": "2 Mo at 2.729, 2 Mo at 2.762, 4 Mo at 2.767, 4 Mo at 3.171, 2 Mo at 3.186", "bader_charge_e": 0.0}, "neighbours_ang": "1 Mo at 2.790, 2 Mo at 2.800, 5 Mo at 2.825, 4 Mo at 3.162, 2 Mo at 3.204", "move_off_the_site_ang": 0.02, "bader_charge_e": 1.39, "segregation_on_the_coarser_mesh_eV": -0.013}}, {"height_ang": -1.36, "segregation_energy_eV": {"r2SCAN": 0.065, "PBEsol": 0.112, "RPBE": 0.083}, "r2SCAN": {"without_the_guest": {"neighbours_ang": "1 Mo at 2.698, 3 Mo at 2.711, 2 Mo at 2.729, 2 Mo at 2.767, 1 Mo at 3.130, 2 Mo at 3.143, 2 Mo at 3.171", "bader_charge_e": -0.02}, "neighbours_ang": "1 Mo at 2.737, 3 Mo at 2.766, 1 Mo at 2.816, 1 Mo at 2.845, 2 Mo at 2.854, 3 Mo at 3.119, 2 Mo at 3.192", "move_off_the_site_ang": 0.1, "bader_charge_e": 1.36, "segregation_on_the_coarser_mesh_eV": 0.062}}, {"height_ang": -2.61, "segregation_energy_eV": {"r2SCAN": 0.136}, "r2SCAN": {"without_the_guest": {"neighbours_ang": "2 Mo at 2.711, 1 Mo at 2.719, 2 Mo at 2.729, 2 Mo at 2.734, 1 Mo at 2.762, 4 Mo at 3.143, 1 Mo at 3.150, 1 Mo at 3.186", "bader_charge_e": 0.01}, "neighbours_ang": "2 Mo at 2.766, 1 Mo at 2.773, 2 Mo at 2.781, 2 Mo at 2.800, 1 Mo at 2.820, 2 Mo at 3.138, 2 Mo at 3.146, 2 Mo at 3.171", "move_off_the_site_ang": 0.02, "bader_charge_e": 1.37, "segregation_on_the_coarser_mesh_eV": 0.131}}, {"height_ang": -7.75, "segregation_energy_eV": {"r2SCAN": 0.008}, "r2SCAN": {"without_the_guest": {"neighbours_ang": "7 Mo at 2.728, 1 Mo at 2.735, 6 Mo at 3.150", "bader_charge_e": 0.0}, "neighbours_ang": "2 Mo at 2.777, 6 Mo at 2.784, 6 Mo at 3.151", "move_off_the_site_ang": 0.0, "bader_charge_e": 1.36, "segregation_on_the_coarser_mesh_eV": 0.004}}, {"height_ang": -9.04, "role": "the reference", "stands_at_eV": 0.0, "r2SCAN": {"without_the_guest": {"neighbours_ang": "8 Mo at 2.728, 6 Mo at 3.150", "bader_charge_e": 0.0}, "neighbours_ang": "2 Mo at 2.776, 6 Mo at 2.784, 6 Mo at 3.151", "move_off_the_site_ang": 0.0, "bader_charge_e": 1.36}}], "relaxation_volume_at_the_reference_from_the_cell's_pressure_r2SCAN_ang3": 3.0, "clean_fault_r2SCAN": {"energy_mJ_per_m2": 637, "expansion_along_the_normal_ang": 0.07, "volume_for_each_site_ang3": 15.7}, "perfect_crystal_r2SCAN": {"space_group": "Im-3m (229)", "unstrained_cell_to_which_the_indices_refer": {"a_ang": 3.151, "b_ang": 3.151, "c_ang": 3.151, "alpha": 90.0, "beta": 90.0, "gamma": 90.0}, "bulk_modulus_at_fixed_shape_and_sites_GPa": 272}, "structures_r2SCAN": {"about": "The atoms are those nearest the guest, in Å from it, with z along the fault's normal.", "cell_ang": [[0.0, -8.912, 0.0], [8.186, 4.456, 0.0], [0.0, 0.0, 36.151]], "at_a_height_of_0.0_ang": ["Sc 0.000 0.000 0.000", "Mo -2.790 0.000 0.000", "Mo -0.892 0.000 -2.655", "Mo -0.892 0.000 2.655", "Mo 2.824 0.000 0.000", "Mo 0.966 -2.266 -1.384", "Mo 0.966 -2.266 1.384", "Mo 0.966 2.266 -1.384", "Mo 0.966 2.266 1.384", "Mo -1.787 2.225 -1.360", "Mo -1.787 2.225 1.360", "Mo -1.787 -2.225 -1.360", "Mo -1.787 -2.225 1.360", "Mo 1.841 0.000 -2.623", "Mo 1.841 0.000 2.623", "Mo 0.016 4.456 0.000", "Mo -3.624 0.000 -2.622", "Mo -3.624 0.000 2.622", "Mo 0.045 -2.235 -3.911", "Mo 0.045 -2.235 3.911", "Mo 0.045 2.235 -3.911", "Mo 0.045 2.235 3.911", "Mo 3.677 -2.221 -1.366", "Mo 3.677 -2.221 1.366", "Mo 3.677 2.221 -1.366", "Mo 3.677 2.221 1.366"], "at_the_reference": ["Sc 0.000 0.000 0.000", "Mo 2.776 0.000 -0.004", "Mo -2.776 0.000 0.004", "Mo -0.924 0.000 -2.623", "Mo 0.924 0.000 2.623", "Mo -0.927 2.275 1.311", "Mo 0.927 2.275 -1.311", "Mo -0.927 -2.275 1.311", "Mo 0.927 -2.275 -1.311", "Mo -1.813 0.000 2.577", "Mo -1.823 2.224 -1.288", "Mo 1.823 2.224 1.288", "Mo 1.813 0.000 -2.577", "Mo -1.823 -2.224 -1.288", "Mo 1.823 -2.224 1.288", "Mo 0.000 -4.456 0.000", "Mo -3.637 -2.228 1.295", "Mo 3.637 2.228 -1.295", "Mo -3.637 2.228 1.295", "Mo 3.637 -2.228 -1.295", "Mo 3.649 0.000 2.579", "Mo -3.649 0.000 -2.579", "Mo 0.004 2.235 3.873", "Mo -0.004 2.235 -3.873", "Mo 0.004 -2.235 3.873", "Mo -0.004 -2.235 -3.873"]}, "run_times": ["r²SCAN relaxation of the perfect crystal, in the DFT code (1 atoms): 13 s on 8 vCPUs (AMD EPYC).", "a search of a boundary's structures on the learned potential PET-MAD (28 atoms): 36 s on 16 vCPUs (Intel Xeon).", "r²SCAN relaxation of a fault, with single points of it and of the perfect crystal, in the DFT code, in which at least one calculation stopped for want of memory (28 atoms): 1,728 s on 16 vCPUs (AMD EPYC).", "a search of a guest's sites and forms on the learned potential PET-MAD (168 atoms): 41 s on 16 vCPUs (AMD EPYC).", "r²SCAN runs of the wide cell without a guest, in the DFT code, 2 runs (168 atoms): 192 to 1,948 s each on 16 vCPUs (AMD EPYC).", "r²SCAN relaxation and single point of a guest at one site, in the DFT code, 5 runs (168 atoms): 2,268 to 2,598 s each on 32 vCPUs (AMD EPYC, Intel Xeon).", "PBEsol search for the perfect crystal's volume, in the DFT code (1 atoms): 5 s on 8 vCPUs (AMD EPYC).", "PBEsol single points on r²SCAN's structures, in the DFT code, 3 runs (168 atoms): 1,319 to 1,471 s each on 16 vCPUs (AMD EPYC).", "RPBE search for the perfect crystal's volume, in the DFT code (1 atoms): 6 s on 8 vCPUs (AMD EPYC).", "RPBE single points on r²SCAN's structures, in the DFT code, 3 runs (168 atoms): 1,208 to 1,702 s each on 16 vCPUs (AMD EPYC)."]}